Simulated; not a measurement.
{"property": "how strain changes a point defect's energies", "host": "3C-SiC", "formula": "SiC", "defect": "N on a site of C paired with a vacancy of C", "symbol": "N_C–v_C", "method": "Plane-wave PAW DFT, in a supercell of 256 sites with one k-point away from Γ, Gaussian smearing of 0.01 eV and no symmetry, at 0 K and without vibrations, dispersion or spin–orbit coupling. Each charge starts from its own lowest site, structure and spin, which a search of many sites, rebonded shapes and random moves had found in r²SCAN and HSE06, without strain and with an older build. Other low shapes or spins were tried again here, and any that came lower was taken. HSE06 relaxed the atoms to 0.005 eV/Å without strain, and to 0.01 at each strain of the series. DD-r²SCAN and r²SCAN each moved the atoms again, without strain. Each method has its own lattice and elastic constants, and its cutoff's middle is 510 eV in HSE06, 570 eV in DD-r²SCAN and 570 eV in r²SCAN. DD-r²SCAN is a dielectric-dependent global hybrid on r²SCAN, whose 15.3% of exact exchange is the inverse of r²SCAN's optical permittivity. G₀W₀ gives only the slope of the host's gap, on r²SCAN's orbitals and lattice and among 6×6×6 k-points. Each relaxed cell was searched for lower electronic states, with an open shell's net spin held. A strained one starts from the unstrained structure and magnetic order, so another form may come lower under strain. Dipoles come from the stress less the perfect supercell's, averaged over the defect's own symmetry. Charged formation energies have Kumagai and Oba's correction, with r²SCAN's static permittivity and its slope in the strain. Their dipoles take the band edge's own slope, in place of the program's estimated offset.", "known_error": "Against measurements, and as a share of their mean size, HSE06 missed the volumes of 12 dopants in Si, Ge, GaAs and diamond by 20% on average, the pressure shifts of 16 levels in Si, Ge, GaAs and InP by 19%, and the traceless dipoles of 6 defects in Si and diamond by 26%, with every clear sign right. Most of those levels' shifts are largely the band's own. No other host was checked, and so no oxide or nitride.", "definitions": "Strain and stress are positive in tension. The conventional cell's a lies along x and its b in the plane of x and y, and tensors are listed as xx, yy, zz, yz, xz and xy. The elastic dipole is minus the formation energy's slope in the strain, with the atoms' chemical potentials fixed. The relaxation volume is that energy's slope in the pressure, where 1 Å³ is 6.24 meV/GPa. It's the crystal's change of volume at a fixed number of sites. An atom's listed neighbours are only its nearest, and may leave out bonds that are over about a tenth longer. So these volumes and the series leave out the new site that a vacancy's atom may take elsewhere, which its formation volume and enthalpy would include. A charged defect's values depend on where its electrons go, and have the Fermi level tied to the valence band's top unless they name the conduction band. Where a strain splits either edge, dipoles and slopes take its mean, while the series takes the highest valence state and the lowest conduction one. Under biaxial strain the crystal is a film on the named plane with a free face, and under uniaxial stress a bar along the named direction with free sides, both by linear elasticity. Slopes are for the printed orientation under each equivalent plane or direction. The series takes at each sign the one that lowers the energy most, as if the defect could turn. Each charge is oriented and turned by itself, so the difference of two charges' printed slopes needn't be a level's.", "notes": ["By the search it can also take the charge +2 and +3, at which it wasn't strained."], "host_crystal": {"space_group": "F-43m", "a_b_c_Å": {"HSE06": [4.349, 4.349, 4.349], "DD-r²SCAN": [4.344, 4.344, 4.344], "r²SCAN": [4.357, 4.357, 4.357]}, "volume_per_atom_Å3": {"HSE06": 10.28, "DD-r²SCAN": 10.25, "r²SCAN": 10.34}, "bulk_modulus_GPa": {"HSE06": 232, "DD-r²SCAN": 235, "r²SCAN": 226}, "elastic_constants_in_HSE06_GPa": {"C11": 416, "C12": 140, "C44": 259}, "band_gap_eV": {"HSE06": 2.22, "DD-r²SCAN": 2.6, "r²SCAN": 1.72}, "gap_under_pressure_meV_per_GPa": {"HSE06": -2.6, "DD-r²SCAN": -1.9, "r²SCAN": -2.8, "G₀W₀": -0.7}, "dipole_to_add_per_unit_charge_for_the_conduction_band_in_HSE06_eV": [-0.6, -0.6, -0.6, 0.0, 0.0, 0.0]}, "states": [{"charge": 1, "net_spin_μB": 0, "structure_in_HSE06": {"point_group_within_0.04_Å": "1", "in_words": "One N has 4 Si at 1.87 to 1.89 Å, and lies on a site of C, which in the perfect crystal has 4 neighbours at a mean 1.88 Å. A site of C, which in the perfect crystal has 4 neighbours at a mean 1.88 Å, is empty, with 4 Si at 1.81 to 1.86 Å from its middle.", "nearest_atoms_Å": ["N 1.10 -1.13 -0.01", "Si -0.16 -0.10 0.95", "Si -0.14 2.36 -0.96", "Si -2.06 -0.10 -0.96", "Si -2.09 2.37 0.99", "Si 2.18 -2.18 1.10", "Si -0.01 -2.20 -1.10", "Si 2.14 0.04 -1.07"]}, "Bader_charges_and_volumes_in_HSE06": "N -2.39 e and 14.2 Å³; the perfect host's C -2.86 e and 16.3 Å³; the perfect host's Si +2.86 e and 4.3 Å³", "elastic_dipole_eV": {"HSE06": [-15.1, 7.5, -15.2, 0.0, -0.9, -2.0], "DD-r²SCAN": [-14.9, 8.1, -15.0, 0.0, -1.0, -2.1], "r²SCAN": [-13.8, 8.0, -13.9, 0.0, -1.1, -2.1]}, "relaxation_volume_Å3": {"HSE06": -5.2, "DD-r²SCAN": -5.0, "r²SCAN": -4.7}, "relaxation_volume_with_the_Fermi_level_at_the_conduction_band_Å3": {"HSE06": -5.6, "DD-r²SCAN": -5.3, "r²SCAN": -5.1}, "slopes_of_the_formation_energy": {"meV_per_%_of_biaxial_strain": {"(0 0 1)": {"HSE06": -26, "DD-r²SCAN": -30, "r²SCAN": -31}, "(0 1 0)": {"HSE06": 353, "DD-r²SCAN": 352, "r²SCAN": 329}, "(1 0 0)": {"HSE06": -25, "DD-r²SCAN": -29, "r²SCAN": -30}}, "meV_per_%_of_strain_under_uniaxial_stress": {"[1 1 0]": {"HSE06": 5, "DD-r²SCAN": 4, "r²SCAN": 3}, "[1 -1 0]": {"HSE06": -33, "DD-r²SCAN": -35, "r²SCAN": -36}, "[1 0 -1]": {"HSE06": 178, "DD-r²SCAN": 178, "r²SCAN": 164}, "[0 1 1], [0 1 -1]": {"HSE06": -13, "DD-r²SCAN": -15, "r²SCAN": -16}, "[1 0 1]": {"HSE06": 195, "DD-r²SCAN": 196, "r²SCAN": 184}}}}, {"charge": 0, "net_spin_μB": 1, "structure_in_HSE06": {"point_group_within_0.04_Å": "m", "in_words": "One N has 3 Si at 1.79 to 1.80 Å, and lies 0.22 Å from a site of C, which in the perfect crystal has 4 neighbours at a mean 1.88 Å. A site of C, which in the perfect crystal has 4 neighbours at a mean 1.88 Å, is empty, with 1 Si at 1.24 Å and 3 Si at 1.90 to 1.97 Å from its middle. The host's other largest moves are Si by 0.73 Å. The largest moments, in μB, are 0.19 on Si, 0.19 on Si and 0.12 on Si.", "nearest_atoms_Å": ["N -1.15 -0.07 1.15", "Si 0.56 0.99 -0.56", "Si -2.13 -1.02 -0.01", "Si 0.01 -1.02 2.13", "Si -2.11 1.10 2.11", "Si -0.05 -0.98 -2.19", "Si 2.19 -0.99 0.04", "Si 2.22 1.33 -2.22"]}, "Bader_charges_and_volumes_in_HSE06": "N -2.34 e and 14.7 Å³", "elastic_dipole_eV": {"HSE06": [-3.4, -5.6, -3.4, -14.6, 2.0, 14.6], "DD-r²SCAN": [-3.1, -5.3, -3.1, -15.1, 2.0, 15.1], "r²SCAN": [-2.9, -5.1, -2.9, -14.6, 2.0, 14.6]}, "relaxation_volume_Å3": {"HSE06": -2.9, "DD-r²SCAN": -2.6, "r²SCAN": -2.6}, "slopes_of_the_formation_energy": {"meV_per_%_of_biaxial_strain": {"(0 0 1), (1 0 0)": {"HSE06": 67, "DD-r²SCAN": 64, "r²SCAN": 61}, "(0 1 0)": {"HSE06": 31, "DD-r²SCAN": 27, "r²SCAN": 25}}, "meV_per_%_of_strain_under_uniaxial_stress": {"[1 1 0], [0 1 -1]": {"HSE06": -102, "DD-r²SCAN": -108, "r²SCAN": -105}, "[1 -1 0], [0 1 1]": {"HSE06": 173, "DD-r²SCAN": 175, "r²SCAN": 170}, "[1 0 -1]": {"HSE06": 36, "DD-r²SCAN": 33, "r²SCAN": 32}, "[1 0 1]": {"HSE06": -2, "DD-r²SCAN": -5, "r²SCAN": -6}}}}, {"charge": -1, "net_spin_μB": 0, "structure_in_HSE06": {"point_group_within_0.04_Å": "m", "in_words": "One N has 3 Si at 1.79 Å, and lies 0.23 Å from a site of C, which in the perfect crystal has 4 neighbours at a mean 1.88 Å. A site of C, which in the perfect crystal has 4 neighbours at a mean 1.88 Å, is empty, with 1 Si at 1.08 Å and 3 Si at 1.86 to 1.95 Å from its middle. The host's other largest moves are Si by 0.84 Å.", "nearest_atoms_Å": ["N 0.08 -1.15 -1.15", "Si -0.84 0.61 0.61", "Si 1.02 0.02 -2.12", "Si 1.02 -2.12 0.02", "Si -1.10 -2.10 -2.10", "Si 0.91 2.18 -0.05", "Si 0.91 -0.05 2.18", "Si -1.30 2.22 2.22"]}, "Bader_charges_and_volumes_in_HSE06": "N -2.34 e and 14.7 Å³", "elastic_dipole_eV": {"HSE06": [-6.4, -0.7, -0.7, -5.4, -14.6, -14.6], "DD-r²SCAN": [-6.0, 0.0, 0.0, -5.5, -15.1, -15.1], "r²SCAN": [-5.9, -0.1, -0.1, -5.4, -14.6, -14.6]}, "relaxation_volume_Å3": {"HSE06": -1.8, "DD-r²SCAN": -1.4, "r²SCAN": -1.4}, "relaxation_volume_with_the_Fermi_level_at_the_conduction_band_Å3": {"HSE06": -1.4, "DD-r²SCAN": -1.1, "r²SCAN": -1.0}, "slopes_of_the_formation_energy": {"meV_per_%_of_biaxial_strain": {"(0 0 1), (0 1 0)": {"HSE06": 67, "DD-r²SCAN": 61, "r²SCAN": 59}, "(1 0 0)": {"HSE06": -29, "DD-r²SCAN": -39, "r²SCAN": -37}}, "meV_per_%_of_strain_under_uniaxial_stress": {"[1 1 0], [1 0 1]": {"HSE06": 173, "DD-r²SCAN": 174, "r²SCAN": 169}, "[1 -1 0], [1 0 -1]": {"HSE06": -102, "DD-r²SCAN": -109, "r²SCAN": -106}, "[0 1 1]": {"HSE06": 35, "DD-r²SCAN": 31, "r²SCAN": 31}, "[0 1 -1]": {"HSE06": -66, "DD-r²SCAN": -72, "r²SCAN": -70}}}}], "levels": [{"transition": "(+1/0)", "above_the_valence_band_eV": {"HSE06": 1.96, "DD-r²SCAN": 1.99, "r²SCAN": 1.45}, "growth_of_its_distance_from_the_valence_band_meV_per_GPa": {"HSE06": 15, "DD-r²SCAN": 15, "r²SCAN": 13}, "growth_of_its_distance_from_the_conduction_band_meV_per_GPa": {"HSE06": -17, "DD-r²SCAN": -17, "r²SCAN": -16}}, {"transition": "(0/-1)", "notes": ["In r²SCAN it lies outside the gap."], "above_the_valence_band_eV": {"HSE06": 2.16, "DD-r²SCAN": 2.34, "r²SCAN": 1.78}, "growth_of_its_distance_from_the_valence_band_meV_per_GPa": {"HSE06": 7, "DD-r²SCAN": 8, "r²SCAN": 7}, "growth_of_its_distance_from_the_conduction_band_meV_per_GPa": {"HSE06": -9, "DD-r²SCAN": -10, "r²SCAN": -10}}], "agreement_of_the_methods": "Each of the defect's volumes and slopes has 3 methods. Of the 27 that aren't close to zero, they agree on every sign, and their range is a median 10% of the largest size. They agree on the order of the charges' volumes.", "series_in_HSE06": {"hydrostatic_pressure": {"volume_change_%": [-1.5, 0.0, 1.5], "pressure_GPa": [3.59, 0.0, -3.37], "band_gap_eV": [2.214, 2.224, 2.232], "charge_+1": {"change_in_formation_energy_meV": [-120, 0, 106], "the_same_at_the_conduction_band_meV": [-129, 0, 115], "mean_distance_from_N_to_its_4_nearest_Si_Å": [1.875, 1.885, 1.895], "mean_distance_from_an_empty_site_of_C_to_its_neighbours_Å": [1.821, 1.838, 1.855]}, "charge_0": {"change_in_formation_energy_meV": [-69, 0, 56], "mean_distance_from_N_to_its_3_nearest_Si_Å": [1.788, 1.793, 1.798], "mean_distance_from_an_empty_site_of_C_to_its_neighbours_Å": [1.74, 1.754, 1.768]}, "charge_-1": {"change_in_formation_energy_meV": [-47, 0, 33], "mean_distance_from_N_to_its_3_nearest_Si_Å": [1.783, 1.788, 1.793], "mean_distance_from_an_empty_site_of_C_to_its_neighbours_Å": [1.679, 1.689, 1.698]}, "(+1/0)_above_the_valence_band_eV": [2.015, 1.964, 1.914], "(0/-1)_above_the_valence_band_eV": [2.186, 2.164, 2.142]}, "biaxial_strain_on_(0 0 1)_unless_another_is_named": {"strain_%": [-2.0, -1.0, 0.0, 1.0, 2.0], "stress_GPa": [-9.89, -4.78, 0.0, 4.47, 8.65], "volume_change_per_unit_strain": 1.33, "band_gap_eV": [2.02, 2.123, 2.224, 2.052, 1.89], "rise_of_the_valence_top_beyond_its_mean_slope_meV": [89, 42, 0, 77, 153], "what_spin–orbit_coupling_would_add_to_that_rise_meV": [0, 0, 0, -4, -4], "charge_+1": {"plane": ["(0 1 0)", "(0 1 0)", null, "(0 0 1)", "(0 0 1)"], "change_in_formation_energy_meV": [-711, -335, 0, 45, 78], "the_same_at_the_conduction_band_meV": [-914, -435, 0, -127, -256], "mean_distance_from_N_to_its_4_nearest_Si_Å": [1.869, 1.877, 1.885, 1.894, 1.903], "mean_distance_from_an_empty_site_of_C_to_its_neighbours_Å": [1.808, 1.822, 1.838, 1.852, 1.867]}, "charge_0": {"plane": ["(0 0 1)", "(0 0 1)", null, "(0 1 0)", "(0 1 0)"], "change_in_formation_energy_meV": [-213, -86, 0, 20, 20], "mean_distance_from_N_to_its_3_nearest_Si_Å": [1.783, 1.788, 1.793, 1.796, 1.8], "mean_distance_from_an_empty_site_of_C_to_its_neighbours_Å": [1.73, 1.741, 1.754, 1.763, 1.772]}, "charge_-1": {"plane": ["(0 0 1)", "(0 0 1)", null, "(1 0 0)", "(1 0 0)"], "change_in_formation_energy_meV": [-284, -124, 0, -115, -244], "mean_distance_from_N_to_its_3_nearest_Si_Å": [1.777, 1.783, 1.788, 1.792, 1.796], "mean_distance_from_an_empty_site_of_C_to_its_neighbours_Å": [1.67, 1.679, 1.689, 1.695, 1.701]}, "(+1/0)_above_the_valence_band_eV": [2.462, 2.213, 1.964, 1.939, 1.906], "notes": ["At -2%, -1% and +2%, (+1/0) lies in the conduction band, so the charge 0 isn't stable in the gap there, though the supercell holds it.", "At -2%, -1% and +2%, the two levels of the charge 0 are in reverse order, so it isn't stable at any Fermi level there.", "At -2%, -1% and +2%, (0/-1) lies in the conduction band, so the charge -1 isn't stable in the gap there, though the supercell holds it."], "(0/-1)_above_the_valence_band_eV": [2.093, 2.127, 2.164, 2.029, 1.9]}, "uniaxial_stress_along_[1 1 0]_unless_another_is_named": {"strain_%": [-1.0, 0.0, 1.0], "stress_GPa": [-5.02, 0.0, 4.76], "volume_change_per_unit_strain": 0.7, "band_gap_eV": [2.122, 2.224, 2.128], "rise_of_the_valence_top_beyond_its_mean_slope_meV": [70, 0, 40], "what_spin–orbit_coupling_would_add_to_that_rise_meV": [-5, 0, -4], "charge_+1": {"direction": ["[1 0 1]", null, "[1 -1 0]"], "change_in_formation_energy_meV": [-136, 0, 2], "the_same_at_the_conduction_band_meV": [-238, 0, -94], "mean_distance_from_N_to_its_4_nearest_Si_Å": [1.881, 1.885, 1.888], "mean_distance_from_an_empty_site_of_C_to_its_neighbours_Å": [1.83, 1.838, 1.845]}, "charge_0": {"direction": ["[1 -1 0]", null, "[1 1 0]"], "change_in_formation_energy_meV": [-189, 0, -110], "mean_distance_from_N_to_its_3_nearest_Si_Å": [1.788, 1.793, 1.793], "mean_distance_from_an_empty_site_of_C_to_its_neighbours_Å": [1.75, 1.754, 1.762]}, "charge_-1": {"direction": ["[1 1 0]", null, "[1 -1 0]"], "change_in_formation_energy_meV": [-254, 0, -150], "mean_distance_from_N_to_its_3_nearest_Si_Å": [1.783, 1.788, 1.789], "mean_distance_from_an_empty_site_of_C_to_its_neighbours_Å": [1.685, 1.689, 1.696]}, "(+1/0)_above_the_valence_band_eV": [1.911, 1.964, 1.853], "(0/-1)_above_the_valence_band_eV": [2.099, 2.164, 2.124]}}, "run_times": ["r²SCAN relaxation and search for lower states of the perfect supercell, in the DFT code (256 atoms): 160 s on 8 vCPUs (AMD EPYC).", "r²SCAN relaxation, in the DFT code, 8 runs (255 atoms): 79 to 690 s each on 8 vCPUs (AMD EPYC, Intel Xeon).", "HSE06 relaxation and search for lower states of the perfect supercell, in the DFT code (256 atoms): 37 s on one H200.", "HSE06 relaxation and search for lower states, in the DFT code, 3 runs (255 atoms): 35 to 37 s each on one H100.", "HSE06 relaxations and searches for lower states under strain of the perfect supercell, in the DFT code, 5 runs (256 atoms): 50 to 97 s each on one H200.", "HSE06 relaxations and searches for lower states under strain of the perfect supercell, in the DFT code, 2 runs (256 atoms): 57 to 106 s each on one H100.", "HSE06 relaxations and searches for lower states under strain, in the DFT code, 3 runs (255 atoms): 242 to 280 s each on one H100.", "DD-r²SCAN relaxation and search for lower states of the perfect supercell, in the DFT code (256 atoms): 44 s on one H200.", "DD-r²SCAN relaxation and search for lower states, in the DFT code, 3 runs (255 atoms): 43 to 60 s each on one H100.", "r²SCAN relaxation and search for lower states, in the DFT code, 3 runs (255 atoms): 330 to 1,084 s each on 8 vCPUs (AMD EPYC, Intel Xeon)."]}